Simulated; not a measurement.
{"material": "R-3c Ga₂O₃(01-12) on R-3m AgScO₂(0001)", "family": "junctions of semiconductors and insulators", "design": {"substrate": "AgScO2", "film": "Ga2O3 R-3c", "fit": 1}, "method": "One abrupt interface between two stoichiometric slabs in vacuum, at 0 K, with the film strained to the substrate. Indices are on the axes of each space group's standard setting. Each crystal was relaxed beforehand in r²SCAN+rVV10 in VASP. The learned potential PET-MAD ranked its faces and endings, and with D3 chose the arrangement, and but for magnetic metals and some other magnets set the film's thinning and inner displacements and each slab's far face, which DFT holds as they are. r²SCAN+rVV10 in our DFT code (PAW, 480 eV, dipole correction) relaxed up to 6 Å on each side of the interface, and the same atoms of each slab alone, for up to three pairs of endings. The values are those of the pair with the highest work of separation less the cost of its two cuts, which is the potential's less what the bare slabs gain in DFT. Band edges are those of the unstrained bulk crystals in HSE06, plus any spin–orbit shift from r²SCAN in VASP, lined up by the atoms' potentials in each slab's middle, and followed to the interface along any field there.", "check_against_measurements": {"summary": "The valence offsets were compared with published measurements on 103 pairs, whatever face was measured, and the conduction offsets on 40, many of them derived from measured gaps. They were 0.91 and 0.93 eV off (root mean square). Half of the valence offsets were within 0.38 eV, but 19 missed by over 1 eV, and the worst by 3.9 eV. Sorted afterwards, those with a face that is said to be made neutral by a partly filled plane, or with a warning of a field, did no better than predicting no change, and those with a gap of over 6 eV were about 1.2 eV off. The work and the dipole are unchecked. About a fifth of the library was added after this comparison: most of its magnets, ordered alloys and semimetals, every crystal of over 24 atoms, and those with Pr, Nd or a noble gas.", "properties": {"valence offset": {"bar": "missed, with a mean error in a change of 0.92 eV, against a bar of 0.35 and 1.76 for predicting no change", "least_change_taken_as_resolved": "0.95 eV"}, "conduction offset": {"bar": "missed, with a mean error in a change of 0.70 eV, against a bar of 0.35 and 1.42 for predicting no change", "least_change_taken_as_resolved": "0.95 eV"}}}, "known_limit": "Our DFT code often warns that a k-mesh, which is shifted off Γ, lacks the crystal's symmetry. For 107 bulk crystals with that warning, the HSE06 gaps were within 0.1 eV of VASP's. Its effect on the slabs is untested.", "warnings": ["Nothing tests how far the two crystals would react in time, or whether this interface could be grown. Other faces, endings or oxygen contents can give very different values."], "caution": "Some of these results are doubtful; see the notes after them.", "substrate": {"formula": "AgScO2", "space_group": "R-3m", "lattice_lengths_A": [3.199, 3.199, 18.572], "face": "(0001)", "cells_in_the_ending": 2, "outer_planes_before_relaxing": "Ag, O₂ at 2.1 Å", "on_the_relaxed_bare_face": "each element's outermost atom lies at a depth of 0.0 Å for Ag, 1.4 Å for O and 2.4 Å for Sc", "hse06_gap_eV": 3.52, "r2scan_rvv10_gap_without_spin_orbit_coupling_eV": 2.52, "spin_orbit_coupling_included": true, "bare_ionisation_energy_eV": 4.56, "bare_electron_affinity_eV": 1.04}, "film": {"formula": "Ga2O3", "space_group": "R-3c", "lattice_lengths_A": [4.985, 4.985, 13.421], "face": "(01-12)", "cells_in_the_ending": 1, "outer_planes_before_relaxing": "O₂, Ga₂ at 0.3 Å, O₂ at 1.1 Å, Ga₂ at 1.9 Å", "on_the_relaxed_bare_face": "each element's outermost atom lies at a depth of 0.0 Å for O and 0.4 Å for Ga", "note": "The lattice lengths are the unstrained crystal's, and the bare levels the strained film's.", "hse06_gap_eV": 4.63, "r2scan_rvv10_gap_without_spin_orbit_coupling_eV": 3.53, "spin_orbit_coupling_included": true, "bare_ionisation_energy_eV": 8.15, "bare_electron_affinity_eV": 3.51}, "fit": "2 cells of Ga₂O₃(01-12) on 6 of AgScO₂(0001), with [01-1-1] along [1-100], in 53.2 Å² and 172 atoms; the film is strained by +4.2% and −3.7% in the plane and +0.3% along its normal", "values": {"valence_offset_eV": -3.33, "conduction_offset_eV": -2.22, "work_of_separation_J_per_m2": 1.05, "shortest_distance_across_A": 2.11, "interface_dipole_eV": 0.26, "alignment": "staggered (type II), with the lower conduction edge in Ga₂O₃ and the higher valence edge in AgScO₂"}, "standard_errors": {}, "definitions": {"valence_offset_eV": "The film's valence edge less the substrate's.", "conduction_offset_eV": "The film's conduction edge less the substrate's.", "work_of_separation_J_per_m2": "The energy to part the interface into two relaxed slabs, with the film still strained.", "shortest_distance_across_A": "The shortest distance between an atom of the substrate and one of the film.", "interface_dipole_eV": "How far joining raises the film's levels against the substrate's, from where a common vacuum level puts them."}, "search": ["the learned potential PET-MAD, with D3's dispersion, relaxed 32 placings, and has a work of separation of 1.24 J/m² for this one", "AgScO₂(0001) is made neutral by a partly filled outer plane, and ends, before relaxing and in 2 cells of its face, in Ag, O₂ at 2.1 Å", "Ga₂O₃ ends, before relaxing and in one cell of its face, in O₂, Ga₂ at 0.3 Å, O₂ at 1.1 Å, Ga₂ at 1.9 Å"], "other_endings": [], "bonding": "shortest distance across 2.11 Å (O–Ag, the film's atom first); contacts within 1.17 times their covalent radii and 0.7 Å of both atoms' shortest: O–Ag 5.6 per nm² at 2.11–2.30 Å, Ga–Ag 3.8 per nm² at 2.45–2.79 Å", "structure": {"cell_A": [[-4.799, -2.771, 0.0], [4.799, -8.312, 0.0], [0.0, 0.0, 50.4]], "symbols": "Ag O O Sc Sc O O Ag Ag O O Sc Sc O O Ag Ag O O Sc Sc O O Ag Ag O O Sc Sc O O Ag Ag O O Sc Sc O O Ag Ag O O Sc Sc O O Ag Ag O O Sc Sc O O Ag Ag O O Sc Sc O O Ag Ag O O Sc Sc O O Ag O O Ga Ga O O Ga Ga O O O O Ga Ga O O Ga Ga O O O O Ga Ga O O Ga Ga O O O O Ga Ga O O Ga Ga O O O O Ga Ga O O Ga Ga O O O O Ga Ga O O Ga Ga O O O O Ga Ga O O Ga Ga O O O O Ga Ga O O Ga Ga O O O O Ga Ga O O Ga Ga O O O O Ga Ga O O Ga Ga O O", "substrate_atoms": 72, "positions_from_the_learned_potential_A": [[-1.5, -6.4, 7.19], [-0.01, -5.54, 8.67], [-3.19, -5.53, 8.59], [1.58, -4.62, 9.6], [-1.58, -4.6, 9.72], [-1.63, -6.48, 10.69], [0.02, -3.68, 10.68], [0.0, -3.69, 12.74], [-1.6, -6.47, 12.74], [-0.0, -3.69, 14.81], [-1.6, -6.47, 14.81], [1.6, -2.77, 15.84], [0.0, -5.54, 15.84], [-1.6, -4.62, 16.87], [1.6, -4.62, 16.87], [1.6, -4.62, 18.93], [-1.6, -4.62, 18.93], [1.63, -4.6, 20.97], [-1.59, -4.6, 20.98], [-1.57, -6.41, 22.03], [0.05, -3.7, 22.05], [0.02, -5.52, 23.02], [-3.16, -5.55, 23.06], [2.14, -4.89, 24.74], [-3.1, -3.63, 7.19], [-1.61, -2.77, 8.67], [0.01, -11.07, 8.59], [-0.02, -1.85, 9.6], [1.62, -10.14, 9.72], [-3.23, -3.71, 10.69], [3.22, -9.22, 10.68], [-1.6, -0.92, 12.74], [-3.2, -3.69, 12.74], [-1.6, -0.92, 14.81], [-3.2, -3.69, 14.81], [0.0, -0.0, 15.84], [-1.6, -2.77, 15.84], [-3.2, -1.85, 16.87], [0.0, -1.85, 16.87], [0.0, -1.85, 18.93], [-3.2, -1.85, 18.93], [0.02, -1.86, 20.97], [-3.2, -1.87, 20.97], [-3.22, -3.71, 22.06], [-1.58, -0.92, 21.94], [-1.6, -2.74, 23.03], [4.77, -8.31, 22.99], [-1.69, -3.73, 24.8], [0.1, -9.17, 7.19], [1.59, -8.31, 8.67], [-1.59, -8.3, 8.59], [3.18, -7.39, 9.6], [0.02, -7.37, 9.72], [-0.03, -9.25, 10.69], [1.62, -6.45, 10.68], [1.6, -6.47, 12.74], [0.0, -9.24, 12.74], [1.6, -6.47, 14.81], [-0.0, -9.24, 14.81], [3.2, -5.54, 15.84], [1.6, -8.31, 15.84], [0.0, -7.39, 16.87], [3.2, -7.39, 16.87], [3.2, -7.39, 18.93], [0.0, -7.39, 18.93], [3.22, -7.35, 20.96], [-0.02, -7.39, 20.97], [0.05, -9.25, 22.04], [1.56, -6.47, 21.97], [1.64, -8.3, 22.96], [3.2, -5.57, 23.07], [3.11, -7.58, 24.49], [-1.81, -4.98, 43.2], [1.05, -4.39, 43.21], [-1.88, -6.78, 42.8], [1.85, -7.71, 42.79], [2.75, -5.94, 42.23], [0.1, -6.89, 42.23], [-0.28, -8.73, 41.4], [0.97, -5.35, 41.4], [-2.52, -6.43, 40.97], [-0.56, -4.28, 40.97], [1.46, -5.87, 39.62], [-0.49, -8.04, 39.62], [1.58, -7.73, 39.24], [-2.03, -7.01, 39.24], [-1.14, -5.43, 38.49], [0.99, -3.59, 38.49], [0.66, -5.45, 37.72], [-0.53, -8.94, 37.73], [0.79, -7.32, 37.38], [2.73, -5.12, 37.38], [-2.44, -5.34, 35.95], [0.43, -4.76, 35.95], [2.49, -4.43, 35.61], [1.28, -7.87, 35.61], [2.16, -6.3, 34.85], [-0.5, -7.22, 34.85], [-0.83, -9.09, 34.08], [0.38, -5.65, 34.08], [1.7, -4.02, 33.74], [-1.16, -4.6, 33.74], [0.87, -6.2, 32.31], [-1.07, -8.39, 32.31], [1.0, -8.06, 31.97], [2.19, -4.58, 31.97], [-1.73, -5.77, 31.2], [0.4, -3.93, 31.2], [0.08, -5.8, 30.48], [3.7, -6.5, 30.47], [0.21, -7.65, 30.06], [2.15, -5.47, 30.09], [-3.02, -5.7, 28.71], [-0.18, -5.07, 28.71], [1.94, -4.79, 28.34], [0.73, -8.21, 28.31], [1.56, -6.6, 27.49], [-1.1, -7.54, 27.48], [3.55, -6.66, 26.81], [-0.2, -5.87, 26.94], [1.02, -4.35, 26.47], [-1.8, -5.0, 26.49], [0.59, -9.14, 43.2], [3.45, -8.54, 43.21], [-4.28, -2.63, 42.8], [-0.55, -3.56, 42.79], [0.35, -1.79, 42.23], [-2.3, -2.74, 42.23], [-2.68, -4.57, 41.4], [-1.43, -1.19, 41.4], [-0.12, -10.59, 40.97], [1.84, -8.44, 40.97], [-0.94, -1.72, 39.62], [-2.89, -3.89, 39.62], [-0.82, -3.57, 39.24], [-4.43, -2.85, 39.24], [1.26, -9.59, 38.49], [3.39, -7.75, 38.49], [-1.74, -1.3, 37.72], [-2.93, -4.78, 37.73], [-1.6, -3.16, 37.38], [0.33, -0.97, 37.38], [-0.04, -9.49, 35.95], [2.83, -8.91, 35.95], [0.09, -0.27, 35.61], [-1.12, -3.72, 35.61], [-0.24, -2.14, 34.85], [-2.9, -3.07, 34.85], [-3.23, -4.93, 34.08], [-2.02, -1.49, 34.08], [4.1, -8.18, 33.74], [1.24, -8.76, 33.74], [-1.53, -2.04, 32.31], [-3.47, -4.23, 32.31], [-1.4, -3.91, 31.97], [-0.21, -0.42, 31.97], [0.67, -9.93, 31.2], [2.81, -8.08, 31.2], [-2.32, -1.63, 30.47], [1.29, -2.35, 30.48], [-2.21, -3.49, 30.09], [-0.25, -1.32, 30.07], [-0.64, -9.82, 28.69], [2.26, -9.28, 28.7], [-0.51, -0.6, 28.33], [-1.72, -4.0, 28.35], [-0.84, -2.49, 27.47], [-3.51, -3.43, 27.48], [1.07, -2.54, 26.94], [-2.59, -1.7, 26.8], [3.46, -8.54, 26.49], [0.64, -9.09, 26.51]], "relaxed_positions_A": [[-1.5, -6.4, 7.19], [-0.01, -5.54, 8.67], [-3.19, -5.53, 8.59], [1.58, -4.62, 9.6], [-1.58, -4.6, 9.72], [-1.63, -6.48, 10.69], [0.02, -3.68, 10.68], [0.0, -3.69, 12.74], [-1.6, -6.47, 12.74], [0.0, -3.69, 14.81], [-1.6, -6.47, 14.81], [1.6, -2.77, 15.84], [0.0, -5.54, 15.84], [-1.6, -4.62, 16.87], [1.6, -4.62, 16.87], [1.6, -4.62, 18.93], [-1.6, -4.62, 18.93], [1.62, -4.57, 21.01], [-1.59, -4.57, 21.02], [-1.58, -6.38, 22.05], [0.05, -3.69, 22.07], [0.03, -5.5, 23.08], [-3.16, -5.54, 23.13], [2.12, -4.89, 24.71], [-3.1, -3.63, 7.19], [-1.61, -2.77, 8.67], [0.01, -11.07, 8.59], [-0.02, -1.85, 9.6], [1.62, -10.14, 9.72], [-3.23, -3.71, 10.69], [3.22, -9.22, 10.68], [-1.6, -0.92, 12.74], [-3.2, -3.69, 12.74], [-1.6, -0.92, 14.81], [-3.2, -3.69, 14.81], [0.0, 0.0, 15.84], [-1.6, -2.77, 15.84], [-3.2, -1.85, 16.87], [0.0, -1.85, 16.87], [0.0, -1.85, 18.93], [-3.2, -1.85, 18.93], [0.02, -1.86, 21.01], [-3.19, -1.86, 20.99], [-3.24, -3.69, 22.07], [-1.59, -0.89, 21.96], [-1.61, -2.71, 23.09], [4.78, -8.29, 23.04], [-1.75, -3.72, 24.82], [0.1, -9.17, 7.19], [1.59, -8.31, 8.67], [-1.59, -8.3, 8.59], [3.18, -7.39, 9.6], [0.02, -7.37, 9.72], [-0.03, -9.25, 10.69], [1.62, -6.45, 10.68], [1.6, -6.47, 12.74], [0.0, -9.24, 12.74], [1.6, -6.47, 14.81], [0.0, -9.24, 14.81], [3.2, -5.54, 15.84], [1.6, -8.31, 15.84], [0.0, -7.39, 16.87], [3.2, -7.39, 16.87], [3.2, -7.39, 18.93], [0.0, -7.39, 18.93], [3.22, -7.34, 20.98], [-0.04, -7.38, 21.0], [0.06, -9.24, 22.05], [1.55, -6.46, 21.94], [1.63, -8.28, 22.98], [3.19, -5.56, 23.09], [3.09, -7.49, 24.47], [-1.82, -5.01, 43.16], [1.04, -4.41, 43.16], [-1.89, -6.81, 42.75], [1.84, -7.74, 42.75], [2.74, -5.97, 42.18], [0.09, -6.92, 42.18], [-0.29, -8.76, 41.36], [0.96, -5.38, 41.36], [-2.53, -6.46, 40.93], [-0.57, -4.31, 40.93], [1.45, -5.9, 39.57], [-0.5, -8.07, 39.57], [1.57, -7.76, 39.2], [-2.04, -7.04, 39.2], [-1.15, -5.46, 38.44], [0.98, -3.62, 38.44], [0.65, -5.48, 37.68], [-0.53, -8.97, 37.68], [0.79, -7.34, 37.34], [2.72, -5.15, 37.34], [-2.45, -5.36, 35.91], [0.42, -4.79, 35.91], [2.48, -4.46, 35.57], [1.27, -7.9, 35.57], [2.15, -6.32, 34.8], [-0.51, -7.25, 34.8], [-0.84, -9.11, 34.04], [0.37, -5.67, 34.04], [1.69, -4.05, 33.7], [-1.17, -4.63, 33.7], [0.86, -6.22, 32.27], [-1.07, -8.42, 32.27], [0.99, -8.09, 31.92], [2.18, -4.6, 31.92], [-1.73, -5.8, 31.18], [0.4, -3.95, 31.18], [0.07, -5.83, 30.42], [3.7, -6.53, 30.41], [0.21, -7.68, 30.03], [2.14, -5.49, 30.06], [-3.02, -5.73, 28.69], [-0.19, -5.09, 28.69], [1.96, -4.82, 28.3], [0.75, -8.26, 28.26], [1.56, -6.63, 27.48], [-1.08, -7.56, 27.47], [3.55, -6.66, 26.73], [-0.19, -5.9, 26.91], [1.03, -4.37, 26.47], [-1.79, -5.02, 26.47], [0.58, -9.17, 43.16], [3.44, -8.57, 43.16], [-4.29, -2.65, 42.75], [-0.56, -3.58, 42.75], [0.34, -1.81, 42.18], [-2.31, -2.76, 42.18], [-2.69, -4.6, 41.36], [-1.44, -1.22, 41.36], [-0.13, -10.61, 40.93], [1.83, -8.47, 40.93], [-0.95, -1.74, 39.57], [-2.9, -3.92, 39.57], [-0.83, -3.6, 39.2], [-4.44, -2.88, 39.2], [1.25, -9.62, 38.44], [3.38, -7.77, 38.44], [-1.75, -1.32, 37.68], [-2.93, -4.81, 37.68], [-1.61, -3.19, 37.34], [0.32, -1.0, 37.34], [-0.05, -9.52, 35.91], [2.82, -8.94, 35.91], [0.08, -0.3, 35.57], [-1.13, -3.74, 35.57], [-0.25, -2.17, 34.8], [-2.91, -3.09, 34.8], [-3.24, -4.96, 34.04], [-2.03, -1.52, 34.04], [4.09, -8.21, 33.7], [1.23, -8.78, 33.7], [-1.54, -2.07, 32.27], [-3.47, -4.26, 32.27], [-1.41, -3.93, 31.92], [-0.22, -0.45, 31.92], [0.67, -9.95, 31.18], [2.8, -8.1, 31.18], [-2.33, -1.65, 30.42], [1.28, -2.38, 30.42], [-2.21, -3.52, 30.07], [-0.25, -1.33, 30.05], [-0.65, -9.84, 28.65], [2.26, -9.3, 28.68], [-0.55, -0.62, 28.27], [-1.73, -4.01, 28.3], [-0.82, -2.51, 27.47], [-3.51, -3.46, 27.46], [1.06, -2.56, 26.91], [-2.57, -1.77, 26.63], [3.46, -8.57, 26.47], [0.66, -9.14, 26.49]], "largest_force_eV_per_A": 0.079}, "notes_on_the_results": {"warnings": ["Alone, the slab of AgScO₂ has states deep in its gap, as a face that isn't fully reconstructed does. Its bare levels, the dipole and the work may therefore be far from a real surface's, and so may the line-up where the crystals hardly bond.", "The joined cell has rearranged, moving an atom of Ag in AgScO₂ by 2.2 Å, and another search could end elsewhere.", "Alone, the slab of AgScO₂ has rearranged, moving an atom of Ag by 1.8 Å. Its bare levels are that slab's, and the work is measured against it."]}, "run_times": ["structure search with the learned potential PET-MAD and D3 (172 atoms): 353 s on 16 vCPUs (Intel Xeon).", "r²SCAN+rVV10 potentials and edges of a bulk crystal in our DFT code, 2 runs (4 to 10 atoms): 5 s each on 16 vCPUs (AMD EPYC).", "HSE06 band edges of a bulk crystal in our DFT code, 2 runs (4 to 10 atoms): 7 to 9 s each on 16 vCPUs (AMD EPYC).", "r²SCAN+rVV10 relaxation of a slab in our DFT code, 3 runs (72 to 172 atoms): 58 to 635 s each on 16 vCPUs (AMD EPYC, Intel Xeon).", "r²SCAN+rVV10 single point of a slab in our DFT code, 3 runs (72 to 172 atoms): 23 to 289 s each on 16 vCPUs (AMD EPYC, Intel Xeon)."]}